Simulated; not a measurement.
{"material": "F-43m CdSe(110) on Fm-3m PbSe(110)", "family": "junctions of semiconductors and insulators", "design": {"substrate": "PbSe", "film": "CdSe F-43m", "fit": 1}, "method": "One abrupt interface between two stoichiometric slabs in vacuum, at 0 K, with the film strained to the substrate. Indices are on the axes of each space group's standard setting. Each crystal was relaxed beforehand in r²SCAN+rVV10 in VASP. The learned potential PET-MAD ranked its faces and endings, and with D3 chose the arrangement, and but for magnetic metals and some other magnets set the film's thinning and inner displacements and each slab's far face, which DFT holds as they are. r²SCAN+rVV10 in our DFT code (PAW, 480 eV, dipole correction) relaxed up to 6 Å on each side of the interface, and the same atoms of each slab alone, for up to three pairs of endings. The values are those of the pair with the highest work of separation less the cost of its two cuts, which is the potential's less what the bare slabs gain in DFT. Band edges are those of the unstrained bulk crystals in HSE06, plus any spin–orbit shift, lined up by the atoms' potentials in each slab's middle, and followed to the interface along any field there. The spin–orbit shifts of PbSe are HSE06's own, on that build. They're how far the whole zone's edges move, against the mean potential, when the coupling is turned on. The spin–orbit shifts of CdSe are from r²SCAN in VASP.", "check_against_measurements": {"summary": "The valence offsets were compared with published measurements on 103 pairs, whatever face was measured, and the conduction offsets on 40, many of them derived from measured gaps. They were 0.91 and 0.93 eV off (root mean square). Half of the valence offsets were within 0.38 eV, but 19 missed by over 1 eV, and the worst by 3.9 eV. Sorted afterwards, those with a face that is said to be made neutral by a partly filled plane, or with a warning of a field, did no better than predicting no change, and those with a gap of over 6 eV were about 1.2 eV off. The work and the dipole are unchecked. About a fifth of the library was added after this comparison: most of its magnets, ordered alloys and semimetals, every crystal of over 24 atoms, and those with Pr, Nd or a noble gas.", "properties": {"valence offset": {"bar": "missed, with a mean error in a change of 0.92 eV, against a bar of 0.35 and 1.76 for predicting no change", "least_change_taken_as_resolved": "0.95 eV"}, "conduction offset": {"bar": "missed, with a mean error in a change of 0.70 eV, against a bar of 0.35 and 1.42 for predicting no change", "least_change_taken_as_resolved": "0.95 eV"}}}, "known_limit": "Our DFT code often warns that a k-mesh, which is shifted off Γ, lacks the crystal's symmetry. For 107 bulk crystals with that warning, the HSE06 gaps were within 0.1 eV of VASP's. Its effect on the slabs is untested.", "warnings": ["Nothing tests how far the two crystals would react in time, or whether this interface could be grown. Other faces, endings or oxygen contents can give very different values."], "caution": "Some of these results are doubtful; see the notes after them.", "substrate": {"formula": "PbSe", "space_group": "Fm-3m", "lattice_lengths_A": [6.145, 6.145, 6.145], "face": "(110)", "cells_in_the_ending": 1, "outer_planes_before_relaxing": "PbSe, PbSe at 2.2 Å", "on_the_relaxed_bare_face": "each element's outermost atom lies at a depth of 0.0 Å for Se and 0.1 Å for Pb", "hse06_gap_eV": 0.15, "r2scan_rvv10_gap_without_spin_orbit_coupling_eV": 0.57, "spin_orbit_coupling_included": true, "bare_ionisation_energy_eV": 4.69, "bare_electron_affinity_eV": 4.53}, "film": {"formula": "CdSe", "space_group": "F-43m", "lattice_lengths_A": [6.111, 6.111, 6.111], "face": "(110)", "cells_in_the_ending": 1, "outer_planes_before_relaxing": "CdSe, CdSe at 2.2 Å", "on_the_relaxed_bare_face": "each element's outermost atom lies at a depth of 0.0 Å for Se and 0.7 Å for Cd", "note": "The lattice lengths are the unstrained crystal's, and the bare levels the strained film's.", "hse06_gap_eV": 1.39, "r2scan_rvv10_gap_without_spin_orbit_coupling_eV": 1.01, "spin_orbit_coupling_included": true, "bare_ionisation_energy_eV": 6.16, "bare_electron_affinity_eV": 4.77}, "fit": "1 cell of CdSe(110) on 1 of PbSe(110), with [1-10] along [1-10], in 26.7 Å² and 44 atoms; the film is strained by +0.6% and +0.6% in the plane and −0.5% along its normal", "values": {"valence_offset_eV": -1.0, "conduction_offset_eV": 0.23, "work_of_separation_J_per_m2": 0.79, "shortest_distance_across_A": 2.68, "interface_dipole_eV": 0.47, "alignment": "straddling (type I), with the lower conduction edge in PbSe and the higher valence edge in PbSe"}, "standard_errors": {}, "definitions": {"valence_offset_eV": "The film's valence edge less the substrate's.", "conduction_offset_eV": "The film's conduction edge less the substrate's.", "work_of_separation_J_per_m2": "The energy to part the interface into two relaxed slabs, with the film still strained.", "shortest_distance_across_A": "The shortest distance between an atom of the substrate and one of the film.", "interface_dipole_eV": "How far joining raises the film's levels against the substrate's, from where a common vacuum level puts them."}, "search": ["the learned potential PET-MAD, with D3's dispersion, relaxed 32 placings, and has a work of separation of 0.79 J/m² for this one", "PbSe ends, before relaxing and in one cell of its face, in PbSe, PbSe at 2.2 Å", "CdSe ends, before relaxing and in one cell of its face, in CdSe, CdSe at 2.2 Å"], "other_endings": [], "bonding": "shortest distance across 2.68 Å (Cd–Se, the film's atom first); contacts within 1.17 times their covalent radii and 0.7 Å of both atoms' shortest: Cd–Se 3.7 per nm² at 2.68 Å", "structure": {"cell_A": [[4.345, 0.0, 0.0], [0.0, 6.145, 0.0], [0.0, 0.0, 60.48]], "symbols": "Pb Se Pb Se Pb Se Pb Se Pb Se Pb Se Pb Se Pb Se Pb Se Pb Se Pb Se Cd Se Cd Se Cd Se Cd Se Cd Se Cd Se Cd Se Cd Se Cd Se Cd Se Cd Se", "substrate_atoms": 22, "positions_from_the_learned_potential_A": [[0.0, 0.2, 7.48], [4.34, 2.99, 7.44], [2.17, 3.08, 9.38], [2.17, 6.14, 9.41], [0.0, 0.03, 11.79], [0.0, 3.04, 11.79], [2.17, 3.07, 13.87], [2.17, 0.0, 13.87], [0.0, 0.0, 16.05], [0.0, 3.07, 16.05], [2.17, 3.07, 18.22], [2.17, 0.0, 18.22], [0.0, 0.0, 20.39], [0.0, 3.07, 20.39], [2.17, 3.07, 22.56], [2.17, 0.0, 22.56], [4.34, 0.0, 24.71], [0.0, 3.07, 24.7], [2.17, 3.06, 26.99], [2.18, 0.01, 26.92], [4.34, 6.06, 29.02], [4.34, 3.2, 29.02], [0.05, 1.75, 52.32], [2.22, 0.54, 53.04], [2.22, 5.29, 50.83], [0.04, 3.76, 50.67], [0.04, 2.19, 48.52], [2.22, 0.66, 48.61], [2.21, 5.3, 46.43], [0.04, 3.78, 46.43], [0.04, 2.23, 44.28], [2.21, 0.71, 44.28], [2.21, 5.3, 42.13], [0.04, 3.78, 42.13], [0.04, 2.23, 39.98], [2.21, 0.71, 39.98], [2.21, 5.3, 37.83], [0.04, 3.78, 37.83], [0.04, 2.2, 35.72], [2.21, 0.69, 35.66], [2.2, 5.31, 33.5], [0.03, 3.79, 33.58], [0.02, 2.21, 31.53], [2.19, 0.6, 31.29]], "relaxed_positions_A": [[0.0, 0.2, 7.48], [4.34, 2.99, 7.44], [2.17, 3.08, 9.38], [2.17, 6.14, 9.41], [0.0, 0.03, 11.79], [0.0, 3.04, 11.79], [2.17, 3.07, 13.87], [2.17, 0.0, 13.87], [0.0, 0.0, 16.05], [0.0, 3.07, 16.05], [2.17, 3.07, 18.22], [2.17, 0.0, 18.22], [0.0, 0.0, 20.39], [0.0, 3.07, 20.39], [2.17, 3.07, 22.56], [2.17, 0.0, 22.56], [4.34, -0.04, 24.69], [0.0, 3.09, 24.71], [2.17, 3.02, 26.98], [2.18, -0.0, 26.93], [4.35, 6.05, 29.0], [4.35, 3.15, 29.02], [0.04, 1.75, 52.32], [2.21, 0.54, 53.05], [2.21, 5.29, 50.83], [0.03, 3.76, 50.68], [0.03, 2.19, 48.53], [2.21, 0.66, 48.61], [2.2, 5.3, 46.43], [0.03, 3.78, 46.43], [0.03, 2.23, 44.28], [2.2, 0.71, 44.28], [2.2, 5.3, 42.13], [0.03, 3.78, 42.13], [0.03, 2.23, 39.98], [2.2, 0.71, 39.98], [2.2, 5.3, 37.83], [0.03, 3.78, 37.83], [0.03, 2.2, 35.71], [2.2, 0.7, 35.68], [2.19, 5.33, 33.5], [0.02, 3.81, 33.6], [0.01, 2.23, 31.54], [2.19, 0.63, 31.32]], "largest_force_eV_per_A": 0.037}, "notes_on_the_results": {"warnings": ["Spin–orbit coupling may close or invert PbSe's gap, so its edges may be out by a few tenths of an eV.", "The comparison with measurements had no search of the whole zone, and took every spin–orbit shift from r²SCAN, so it doesn't test how the edges of PbSe are found here."]}, "run_times": ["structure search with the learned potential PET-MAD and D3 (44 atoms): 84 s on 16 vCPUs (AMD EPYC).", "r²SCAN+rVV10 potentials and edges of a bulk crystal in our DFT code, 2 runs (2 atoms): 4 to 6 s each on 16 vCPUs (AMD EPYC, Intel Xeon).", "HSE06 band edges of a bulk crystal in our DFT code, 2 runs (2 atoms): 6 to 11 s each on 16 vCPUs (AMD EPYC, Intel Xeon).", "r²SCAN+rVV10 relaxation of a slab in our DFT code, 3 runs (22 to 44 atoms): 20 to 193 s each on 16 vCPUs (AMD EPYC).", "r²SCAN+rVV10 single point of a slab in our DFT code, 3 runs (22 to 44 atoms): 28 to 93 s each on 16 vCPUs (Intel Xeon).", "HSE06 band edges of PbSe, at listed points and over the zone, in our DFT code (2 atoms): 9 s on 16 vCPUs (Intel Xeon).", "HSE06 band edges of PbSe over the zone, without and with spin–orbit coupling, each started from r²SCAN, in our DFT code (2 atoms): 41 s on 16 vCPUs (Intel Xeon).", "HSE06 band edges of CdSe, at listed points and over the zone, in our DFT code (2 atoms): 10 s on 16 vCPUs (AMD EPYC)."]}